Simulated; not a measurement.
{"reaction": "BBr3 + N2H4 → BBr2NHNH2 + HBr", "what": "Protolysis in the gas: the NH2NH of N2H4 takes the place of Br on B, and that leaves with its H.", "about": "One reaction of two uncharged molecules in the gas. The first is a precursor for atomic layer or chemical vapour deposition, a fragment of one or the product of its earlier exchanges, and the other a co-reactant, etchant, by-product or radical that it may meet. Such reactions run where doses overlap, and are only analogues of those on a surface. The reaction was listed by rule, so the same pair may react faster in another way, and its molecules may never have been made. Each is taken as a monomer, though some, such as BH3 and many of Al's, dimerise. Formulas show which atoms are joined, and no multiple bonds.", "method": {"program": "PySCF 2.15.1, in Gaussian basis sets with density fitting. Elements beyond Kr have scalar-relativistic core potentials, and lighter ones no relativity.", "search": "The learned potential OrbMol-v2 searched each molecule's shapes, conformers and spins. It sought the path from random guesses with the bonds half made, and by drawing the free molecules together, and followed each saddle down on both sides. Isomers of one complex are taken to interconvert freely.", "structures": "The lowest few forms of each molecule and the lowest path's saddles were relaxed in ωB97X-D3(BJ), in def2-TZVP with def2-SVP on C and H. So were that path's intermediates, and the reactants' complex and the deepest one where the potential binds them by over 34 kJ/mol, in one whole spin. That functional also gave the harmonic vibrations (by finite differences), the dipoles, the Mayer bond orders and the Hirshfeld charges, whose free atoms are spherical, spin-restricted Hartree–Fock ones.", "energies": "Single points on those structures in def2-TZVPD, with no counterpoise correction. ωB97M-V is the main method, and each molecule has the spin that is lowest in it. Open shells are unrestricted, and so is a singlet saddle, pair's complex or molecule with a partly filled d shell, where ωB97X-D3(BJ) finds that lower. Those states were tested for stability only in that functional, from which the others start. The d⁰ molecules of Cr, Ru and Os were tested too, unless a doubt says otherwise, but are taken as open shells only where all four functionals prefer that by 8 kJ/mol or more, since exact exchange favours it. Other singlet molecules are restricted and untested. r²SCAN has no exact exchange, and usually puts barriers too low. Spin–orbit coupling is left out, but for the levels of free O, OH and halogen atoms, which are from separate first-order PBE0 runs in our DFT code.", "CCSD(T)": "On restricted Hartree–Fock orbitals with a frozen core, in def2-TZVPP, plus MP2's change on going to def2-QZVPP. It isn't extrapolated to a complete basis. Transition metals' outer s and p shells, and the d shells of Ga to Br and In to I, are correlated in these valence bases with no counterpoise correction, which overbinds their saddles and complexes (by up to 26 kJ/mol, or 39%, in a few tests in MP2).", "thermal_terms": "Ideal gases at 1 bar, of rigid rotors with unscaled harmonic vibrations, each in one conformer. The entropy of modes under about 100 cm⁻¹ is damped by Grimme's formula. All the methods share these terms.", "rates": "Transition-state theory from the free reactants over each saddle, with Eckart's tunnelling. That is in series with their meeting, as hard spheres 5 Å across, and with the products' parting, by detailed balance with such a meeting (or for a single product, with its falling apart at kT/h). They're forward rates, in the limit of high pressure, with any complex in a steady state. An error of 10 kJ/mol changes one eightfold at 300 °C. The shared entropies' error can be tenfold too, and isn't in the spread."}, "known_errors": ["Against measurements on small molecules, ωB97M-V missed three of our five marks. Its reaction enthalpies are off by 7 kJ/mol on average (8%) in 27 cases with no transition metal, which passed, and by 20 (24%) in 14 with one, which missed. Its 16 rates of abstraction are off threefold on average, which passed. Its 12 other rates are off twentyfold, and their changes between like cases by 106%, which missed. The worst are its only two of transition metals: Ti(NMe2)4 with NH3 is ten million times too slow, for no known reason, and Fe(CO)4 with H2, which changes spin, 20,000 times too fast. Its 20 activation energies are off by 7 kJ/mol (42%), which missed. In that order CCSD(T), which lacks that Ti case, is off by 6%, 16%, elevenfold, eightfold and 21%. Four more cases have no calculated rate. Nearly all the rates are of silanes and germanes, and none is of Mo, W, Ru, Rh or Ir, nor of an exchange between centres, a silylation, an addition to an oxo or a transfer of O.", "In 47 random cases with a rate, most of them small, a separate search from other random starts gave one over ten times higher in 1 (2%), by 300,000 times, and over ten times lower in 2.", "DFT refines only the potential's lowest saddle for a stage, unless that fails. "], "molecules": {"BBr3": {"spin": "singlet", "reacting_bonds": ["B–Br 1.89 Å, order 1.38"], "charges_e": ["B +0.09"], "dipole_D": 0.0, "symmetry_number": 6}, "N2H4": {"spin": "singlet", "reacting_bonds": ["H–N 1.02 Å, order 0.99"], "dipole_D": 2.04, "symmetry_number": 2}, "BBr2NHNH2": {"spin": "singlet", "reacting_bonds": ["B–N 1.38 Å, order 1.55; summed over that group's 2 donor atoms, 1.58"], "charges_e": ["B +0.12"], "dipole_D": 1.6, "symmetry_number": 1}, "HBr": {"spin": "singlet", "reacting_bonds": ["H–Br 1.42 Å, order 0.99"], "dipole_D": 0.95, "symmetry_number": 1}}, "reaction_enthalpy_at_298_K_kJ_mol": {"ωB97M-V": -81.5, "PW6B95-D3(BJ)": -77.3, "PBE0-D3(BJ)": -76.6, "r²SCAN-D4": -77.4, "CCSD(T)": -77.1, "range": "4.9 kJ/mol, 6% of their mean size", "signs": "agree"}, "of_which_zero_point_kJ_mol": -7.9, "reaction_entropy_at_298_K_J_mol_K": -7.9, "ωB97M-V_reaction_free_energy_at_1_bar_kJ_mol": {"100 °C": -78.6, "200 °C": -78.1, "300 °C": -77.6, "400 °C": -77.3}, "paths": [{"whole_spin": "singlet", "tries": 264, "path": "The lowest found. A lower one may exist.", "stages": [{"saddle_between": "the reactants' complex and the products' complex, by descents in DFT", "imaginary_mode_cm-1": "492i", "enthalpy_over_the_free_reactants_at_298_K_kJ_mol": {"ωB97M-V": -19.9, "PW6B95-D3(BJ)": -15.7, "PBE0-D3(BJ)": -29.4, "r²SCAN-D4": -32.7, "CCSD(T)": -16.1, "range": "17.0 kJ/mol, 75% of their mean size", "signs": "agree"}, "of_which_zero_point_kJ_mol": -0.9, "entropy_at_298_K_J_mol_K": -158.3, "parting": ["B–Br 2.97 Å, order 0.26", "H–N 1.16 Å, order 0.58"], "forming": ["B–N 1.51 Å, order 1.07; summed over that group's 2 donor atoms, 1.13", "H–Br 1.84 Å, order 0.43"], "charge_on_the_first_reactants_atoms_e": -0.28, "structure_Å": "Br 0.00 0.00 0.00; B -0.55 1.59 0.86; Br -1.14 0.64 3.62; Br -2.09 2.54 0.37; N 0.29 3.51 2.33; H -0.25 4.05 1.66; H -0.30 3.38 3.16; N 0.47 2.19 1.80; H 0.19 1.49 2.68; H 1.43 2.06 1.51"}], "lowest_complexes_found": [{"what": "the reactants' complex", "enthalpy_over_the_free_reactants_at_298_K_kJ_mol": {"ωB97M-V": -141.9, "PW6B95-D3(BJ)": -132.7, "PBE0-D3(BJ)": -145.0, "r²SCAN-D4": -138.5, "range": "12.3 kJ/mol, 9% of their mean size", "signs": "agree"}, "entropy_at_298_K_J_mol_K": -166.7, "parting": ["B–Br 1.99 Å, order 1.16", "H–N 1.02 Å, order 0.97"], "forming": ["B–N 1.60 Å, order 0.89; summed over that group's 2 donor atoms, 0.94", "H–Br 2.72 Å, order 0.04"], "charge_on_the_first_reactants_atoms_e": -0.39}]}], "rates": {"°C": [100, 200, 300, 400], "log10_rate_constant_cm3_per_molecule_and_s": {"ωB97M-V": [-12.0, -12.4, -12.7, -12.9], "PW6B95-D3(BJ)": [-12.6, -12.9, -13.1, -13.2], "PBE0-D3(BJ)": [-10.7, -11.4, -11.9, -12.2], "r²SCAN-D4": [-10.2, -11.0, -11.6, -11.9], "CCSD(T)": [-12.5, -12.9, -13.1, -13.2], "range": [2.4, 1.9, 1.5, 1.3]}, "ωB97M-V_log10_chance_per_collision": [-2.6, -3.1, -3.4, -3.7], "ωB97M-V_limited_at_300_°C_by": "a saddle", "ωB97M-V_tunnelling_factor_at_the_highest_saddle": [1.0, 1.0, 1.0, 1.0]}, "doubts": ["Some of these results are doubtful; see the notes after them."], "notes_on_the_results": {"doubts": ["Its highest saddle lies below the free reactants in electronic energy, where transition-state theory overstates the rate. No barrier was sought on the way into the complex before it."]}, "run_times": ["search over shapes, conformers and spins, with the learned potential OrbMol-v2, 4 runs (2 to 8 atoms): 14 to 26 s each on 4 vCPUs (AMD EPYC).", "ωB97X-D3(BJ) relaxations and vibrations, and single points in four functionals, in PySCF, 2 runs (4 to 8 atoms): 130 to 364 s each on 8 vCPUs (AMD EPYC).", "ωB97X-D3(BJ) relaxations and vibrations, and single points in four functionals, in PySCF, 2 runs (2 to 6 atoms): 10 to 35 s each on 4 vCPUs (AMD EPYC).", "search for a reaction's path, with the learned potential OrbMol-v2, 2 runs (10 atoms): 169 to 337 s each on 16 vCPUs (AMD EPYC).", "ωB97X-D3(BJ) saddle search and vibrations, and single points in four functionals, in PySCF (10 atoms): 2,314 s on 8 vCPUs (Intel Xeon).", "ωB97X-D3(BJ) relaxation of a complex, its vibrations, and single points in four functionals, in PySCF (10 atoms): 848 s on 8 vCPUs (Intel Xeon).", "CCSD(T) in a triple-zeta basis, and MP2 in that and a quadruple-zeta one, in PySCF, 2 runs (8 to 10 atoms): 871 to 1,539 s each on 16 vCPUs (AMD EPYC).", "CCSD(T) in a triple-zeta basis, and MP2 in that and a quadruple-zeta one, in PySCF (4 atoms): 186 s on 8 vCPUs (AMD EPYC).", "CCSD(T) in a triple-zeta basis, and MP2 in that and a quadruple-zeta one, in PySCF, 2 runs (2 to 6 atoms): 6 to 22 s each on 4 vCPUs (AMD EPYC)."]}